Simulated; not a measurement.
{"title": "Diffusion of Sn through Nb₂N, as an interstitial", "series": ["Guests in Nb₂N, between the sites", "Sn in conducting nitrides, between the sites"], "method": "Plane-wave PAW DFT in our DFT code, in a neutral periodic cell of the ideal crystal, of fixed size, at 0 K, with no zero-point energy or spin–orbit coupling. The learned potential PET-OMat-S 1.0 proposed starting structures, and gives none of the values. r²SCAN relaxed them with quicker settings: a 2×2×2 k-mesh, a smearing of 0.2 eV, coarser grids, larger cores for a host's late metals, and plane waves that fade out around 390 eV. r²SCAN's energies are single points at those structures, on a 6×6×6 mesh (interpolated from a coarser one) with that cutoff at 510 eV and a search for lower electronic and magnetic states, and are extrapolated from a smearing of 0.1 eV to none. PBEsol, RPBE and optB86b-vdW gave single points on the coarse mesh, with spin only where r²SCAN has moments and with those structures stretched to each one's own lattice, and take r²SCAN's correction for the mesh.", "search": "The potential found 20 forms and tried 114 paths between them. r²SCAN then made 32 relaxations, screened the saddles that could matter by single points, and made 24 climbing-image elastic bands, from bent starts. No saddle's vibrations were calculated. The search lets the guest push out a host atom that stays near, but adds no other defect to the ideal crystal. This is diffusion through the perfect lattice, while in a real film grain boundaries are often much faster.", "definitions": "The migration barrier is the highest saddle of the lowest path found on which the guest can travel without end, over the defect's lowest form. The highest saddle over the guest's own element is the solution energy plus the barrier. The guest comes from white (β) Sn. A relaxation volume is by how much the defect would swell the crystal at a fixed shape (which the bulk modulus also assumes), and directions are on the conventional cell's three axes.", "known_errors": "Interstitials' barriers in compounds haven't been checked against measurements. In tests, a final mesh 1.6 times as dense moved 9 barriers by 0.01 eV on average (0.4% of their size, and 0.03 eV at most), and 21 vacancies' formation energies by 0.03 eV on average (1.4% of their size, and 0.13 eV at most). Cells of twice the size moved 14 barriers by 0.09 eV on average (3.0% of their size, and 0.39 eV at most), and 12 vacancies' formation energies by 0.07 eV on average (2.3% of their size, and 0.29 eV at most). VASP in our DFT code's place moved 7 barriers by 0.01 eV on average (0.3% of their size, and 0.02 eV at most), and 4 vacancies' formation energies by 0.01 eV on average (0.3% of their size, and 0.02 eV at most). The search can miss a lower path or form. Of 53 routes that a test searched again, twice as hard and with other potentials, 4 ended with a saddle or a resting form over 0.1 eV lower, and 2 with one that much higher, by up to 23% of the barrier. ", "doubts": ["Some of these results are doubtful; see the notes after them."], "host": {"name": "Nb₂N", "structure": "ε-Fe₂N type, a hexagonal metal with half its octahedral holes filled", "space_group": "P-31m (162)", "r²SCAN lattice constants, Å": [5.304, 5.304, 4.977], "r²SCAN bulk modulus, GPa": 270, "supercell": "108 sites, at least 11.72 Å from their images", "formation energy, eV per atom": {"r²SCAN": -1.05, "PBEsol": -1.07, "RPBE": -0.81, "optB86b-vdW": -1.05}, "r²SCAN mean Bader charges, e": {"Nb": 0.89, "N": -1.78}, "r²SCAN chemical potentials, in eV from the pure elements'": {"Nb-rich": {"Nb": 0.0, "N": -3.15}, "N-rich": {"Nb": -1.58, "N": 0.0}}}, "values": {"migration barrier, eV": {"r²SCAN": 0.96, "PBEsol": 0.61, "RPBE": 0.78, "optB86b-vdW": 0.63}, "solution energy, eV": {"r²SCAN": 8.23, "PBEsol": 8.47, "RPBE": 8.21, "optB86b-vdW": 8.25}, "highest saddle over the guest's own element, eV": {"r²SCAN": 9.19, "PBEsol": 9.07, "RPBE": 9.0, "optB86b-vdW": 8.88}, "directions": "That barrier is for travel within the (0 0 1) plane or any equivalent.", "migration barrier in all three dimensions, eV": {"r²SCAN": 2.06, "PBEsol": 2.01, "RPBE": 1.83, "optB86b-vdW": 1.96}, "with the guest never resting on a host atom's site": {"lowest such form over the lowest of all, eV": {"r²SCAN": 0.32, "PBEsol": 0.18, "RPBE": 0.32, "optB86b-vdW": 0.16}, "migration barrier from that form, eV": {"r²SCAN": 0.64, "PBEsol": 0.42, "RPBE": 0.47, "optB86b-vdW": 0.47}}, "agreement": "r²SCAN, PBEsol, RPBE and optB86b-vdW put the migration barrier from 0.61 to 0.96 eV, a spread of 36% of r²SCAN's value."}, "rates": {"about": "Each is log₁₀ of a rate in s⁻¹, as ν exp(−E/kT) with that functional's energy. ν is 2.7 THz, the frequency in a sine-shaped well of the limiting hop's r²SCAN height, length and mass. That leaves out the entropy and the number of equivalent hops, which can add two or more decades, and an error of 0.1 eV is 0.75 decades at 400 °C.", "one interstitial's passages over the highest saddle": {"100 °C": {"r²SCAN": -0.5, "PBEsol": 4.2, "RPBE": 1.8, "optB86b-vdW": 4.0}, "400 °C": {"r²SCAN": 5.3, "PBEsol": 7.9, "RPBE": 6.6, "optB86b-vdW": 7.7}, "800 °C": {"r²SCAN": 7.9, "PBEsol": 9.6, "RPBE": 8.8, "optB86b-vdW": 9.5}}}, "the lowest form, in r²SCAN": {"form": "The guest is on a site of N, 0.38 Å from its centre. Empty or shared site: Nb (1.8 Å from the guest). An atom of Nb (2.5 Å from the guest) lies off the sites, 2.13 Å from an atom of N. An atom of N (3.3 Å from the guest) lies off the sites, 2.14 Å from an atom of Nb.", "guest's nearest atoms' distances, Å": {"Nb": [2.52, 2.55, 2.57, 2.57, 2.63, 2.66], "N": [3.04, 3.05, 3.27]}, "guest's Bader charge, e": -0.91, "guest's Bader volume, Å³": 21.1, "guest's moment, μB": 0.0, "relaxation volume, Å³": 28.7, "atoms around the guest (x y z from it, Å)": "Nb 1.45 1.42 1.49; Nb -1.30 1.33 -1.75; Nb -2.19 -0.27 1.31; Nb 2.00 -0.24 -1.58; Nb 0.84 -2.13 1.29; Nb -0.92 -2.03 -1.46; N -2.78 1.21 -0.15; N 2.79 1.21 -0.19; N -2.68 -1.87 -0.14; Nb -1.70 2.67 1.07; N -0.02 -3.44 -0.15"}, "the highest saddle, in r²SCAN": {"on a hop in which": "the guest moves 1.81 Å", "guest's nearest atoms' distances, Å": {"Nb": [2.41, 2.41, 2.71, 2.71, 2.71, 2.71], "N": [2.8, 2.81, 3.02, 3.02, 3.02, 3.02]}, "guest's Bader charge, e": -0.5, "guest's Bader volume, Å³": 18.2, "guest's moment, μB": 0.0, "relaxation volume, Å³": 22.5, "atoms around the guest (x y z from it, Å)": "Nb -0.76 1.31 -1.88; Nb 0.76 -1.31 1.88; Nb 2.23 -0.84 -1.28; Nb -0.39 -2.35 -1.28; Nb 0.39 2.35 1.28; Nb -2.23 0.84 1.28; N -1.40 2.43 -0.01; N 1.40 -2.43 0.01; N -1.32 -0.80 2.59; N -1.35 -0.74 -2.59; N 1.31 0.80 -2.59; N 1.35 0.74 2.59; Nb 2.15 2.25 -1.27; Nb 3.02 0.74 1.27; Nb -3.02 -0.74 -1.27; Nb -2.15 -2.25 1.27"}, "path": {"about": "Energies here are r²SCAN's with the quicker settings, over form A, which is the lowest with the final ones. These hops can be repeated without end, and each round advances the guest by 2.65 Å along [1 1 0] on average.", "forms": {"A": {"energy, eV": 0.0, "form": "The guest is on a site of N, 0.38 Å from its centre. Empty or shared site: Nb (1.8 Å from the guest). An atom of Nb (2.5 Å from the guest) lies off the sites, 2.13 Å from an atom of N. An atom of N (3.3 Å from the guest) lies off the sites, 2.14 Å from an atom of Nb."}, "B": {"energy, eV": 0.36, "form": "The guest lies off the sites, 1.77 Å from the nearest. Empty or shared sites: Nb (1.8 Å from the guest), Nb (1.8 Å from the guest). An atom of Nb (2.5 Å from the guest) lies off the sites, 2.12 Å from an atom of N. An atom of Nb (2.5 Å from the guest) lies off the sites, 2.12 Å from an atom of N."}}, "hops": [{"from": "B", "to": "B", "in which": "the guest moves 1.81 Å", "top, eV": 0.96}, {"from": "B", "to": "B", "in which": "the guest moves 1.09 Å", "top, eV": 0.54}]}, "notes_on_the_results": {"doubts": ["With the quicker settings r²SCAN also found a structure 1.16 eV under the lowest interstitial, in which the defect has come apart or disordered the host. It isn't counted."]}, "run_times": ["r²SCAN relaxation of the perfect supercell, in our DFT code (108 atoms): 61 s on 16 vCPUs (AMD EPYC).", "r²SCAN single points at the full cutoff, on the fine mesh with a search for lower electronic states, and on the coarse mesh, in our DFT code (108 atoms): 679 s on 16 vCPUs (AMD EPYC).", "single points in PBEsol, RPBE, optB86b-vdW, in our DFT code (108 atoms): 146 s on 8 vCPUs (AMD EPYC).", "relaxations of a reference crystal or molecule in each functional, in our DFT code, 8 runs (1 to 9 atoms): 7 to 87 s each on 8 vCPUs (AMD EPYC).", "a search for forms and paths with the learned potential PET-OMat-S 1.0, which only proposes structures (109 atoms): 2,866 s on 8 vCPUs (AMD EPYC).", "a stretch of the search for the lowest path, which is many r²SCAN relaxations and elastic bands, in our DFT code (109 atoms): 570 s on one H100.", "r²SCAN single points at the full cutoff, on the fine mesh with a search for lower electronic states, and on the coarse mesh, in our DFT code, 4 runs (109 atoms): 33 to 45 s each on one H100.", "single points in PBEsol, RPBE, optB86b-vdW, in our DFT code (109 atoms): 24 s on one H100."]}